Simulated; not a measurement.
{"reaction": "Ta(CH3O)5 + HI → Ta(CH3O)4I + CH3OH", "what": "Protolysis in the gas: the I of HI takes the place of CH3O on Ta, and that leaves with its H.", "about": "One reaction of two uncharged molecules in the gas. The first is a precursor for atomic layer or chemical vapour deposition, a fragment of one or the product of its earlier exchanges, and the other a co-reactant, etchant, by-product or radical that it may meet. Such reactions run where doses overlap, and are only analogues of those on a surface. The reaction was listed by rule, so the same pair may react faster in another way, and its molecules may never have been made. Each is taken as a monomer, though some, such as BH3 and many of Al's, dimerise. Formulas show which atoms are joined, and no multiple bonds.", "method": {"program": "PySCF 2.15.1, in Gaussian basis sets with density fitting. Elements beyond Kr have scalar-relativistic core potentials, and lighter ones no relativity.", "search": "The learned potential OrbMol-v2 searched each molecule's shapes, conformers and spins. It sought the path from random guesses with the bonds half made, and by drawing the free molecules together, and followed each saddle down on both sides. Isomers of one complex are taken to interconvert freely.", "structures": "The lowest few forms of each molecule and the lowest path's saddles were relaxed in ωB97X-D3(BJ), in def2-TZVP with def2-SVP on C and H. So were that path's intermediates, and the reactants' complex and the deepest one where the potential binds them by over 34 kJ/mol, in one whole spin. That functional also gave the harmonic vibrations (by finite differences), the dipoles, the Mayer bond orders and the Hirshfeld charges, whose free atoms are spherical, spin-restricted Hartree–Fock ones.", "energies": "Single points on those structures in def2-TZVPD, with no counterpoise correction. ωB97M-V is the main method, and each molecule has the spin that is lowest in it. Open shells are unrestricted, and so is a singlet saddle, pair's complex or molecule with a partly filled d shell, where ωB97X-D3(BJ) finds that lower. Those states were tested for stability only in that functional, from which the others start. The d⁰ molecules of Cr, Ru and Os were tested too, unless a doubt says otherwise, but are taken as open shells only where all four functionals prefer that by 8 kJ/mol or more, since exact exchange favours it. Other singlet molecules are restricted and untested. r²SCAN has no exact exchange, and usually puts barriers too low. Spin–orbit coupling is left out, but for the levels of free O, OH and halogen atoms, which are from separate first-order PBE0 runs in our DFT code.", "thermal_terms": "Ideal gases at 1 bar, of rigid rotors with unscaled harmonic vibrations, each in one conformer. The entropy of modes under about 100 cm⁻¹ is damped by Grimme's formula. All the methods share these terms.", "rates": "Transition-state theory from the free reactants over each saddle, with Eckart's tunnelling. That is in series with their meeting, as hard spheres 5 Å across, and with the products' parting, by detailed balance with such a meeting (or for a single product, with its falling apart at kT/h). They're forward rates, in the limit of high pressure, with any complex in a steady state. An error of 10 kJ/mol changes one eightfold at 300 °C. The shared entropies' error can be tenfold too, and isn't in the spread."}, "known_errors": ["Against measurements on small molecules, ωB97M-V missed three of our five marks. Its reaction enthalpies are off by 7 kJ/mol on average (8%) in 27 cases with no transition metal, which passed, and by 20 (24%) in 14 with one, which missed. Its 16 rates of abstraction are off threefold on average, which passed. Its 12 other rates are off twentyfold, and their changes between like cases by 106%, which missed. The worst are its only two of transition metals: Ti(NMe2)4 with NH3 is ten million times too slow, for no known reason, and Fe(CO)4 with H2, which changes spin, 20,000 times too fast. Its 20 activation energies are off by 7 kJ/mol (42%), which missed. In that order CCSD(T), which lacks that Ti case, is off by 6%, 16%, elevenfold, eightfold and 21%. Four more cases have no calculated rate. Nearly all the rates are of silanes and germanes, and none is of Mo, W, Ru, Rh or Ir, nor of an exchange between centres, a silylation, an addition to an oxo or a transfer of O.", "In 47 random cases with a rate, most of them small, a separate search from other random starts gave one over ten times higher in 1 (2%), by 300,000 times, and over ten times lower in 2.", "DFT refines only the potential's lowest saddle for a stage, unless that fails. "], "molecules": {"Ta(CH3O)5": {"spin": "singlet", "reacting_bonds": ["Ta–O 1.92 Å, order 1.05"], "charges_e": ["Ta +0.87"], "dipole_D": 1.15, "symmetry_number": 1}, "HI": {"spin": "singlet", "reacting_bonds": ["H–I 1.61 Å, order 0.99"], "dipole_D": 0.51, "symmetry_number": 1}, "Ta(CH3O)4I": {"spin": "singlet", "reacting_bonds": ["Ta–I 2.73 Å, order 0.91"], "charges_e": ["Ta +0.77"], "dipole_D": 2.68, "symmetry_number": 2}, "CH3OH": {"spin": "singlet", "reacting_bonds": ["H–O 0.96 Å, order 0.98"], "dipole_D": 1.78, "symmetry_number": 1}}, "reaction_enthalpy_at_298_K_kJ_mol": {"ωB97M-V": -19.7, "PW6B95-D3(BJ)": -28.0, "PBE0-D3(BJ)": -31.5, "r²SCAN-D4": -20.5, "range": "11.8 kJ/mol, 47% of their mean size", "signs": "agree"}, "of_which_zero_point_kJ_mol": 14.1, "reaction_entropy_at_298_K_J_mol_K": 7.1, "ωB97M-V_reaction_free_energy_at_1_bar_kJ_mol": {"100 °C": -22.6, "200 °C": -23.4, "300 °C": -24.2, "400 °C": -24.9}, "paths": [{"whole_spin": "singlet", "tries": 224, "path": "The lowest found. A lower one may exist.", "stages": [{"saddle_between": "the reactants' complex and the products' complex, by descents in DFT", "imaginary_mode_cm-1": "85i", "enthalpy_over_the_free_reactants_at_298_K_kJ_mol": {"ωB97M-V": -17.1, "PW6B95-D3(BJ)": -19.6, "PBE0-D3(BJ)": -25.0, "r²SCAN-D4": -26.7, "range": "9.6 kJ/mol, 43% of their mean size", "signs": "agree"}, "of_which_zero_point_kJ_mol": 4.2, "entropy_at_298_K_J_mol_K": -156.7, "parting": ["Ta–O 2.00 Å, order 0.80", "H–I 1.68 Å, order 0.82"], "forming": ["Ta–I 3.83 Å, order 0.14", "H–O 1.60 Å, order 0.12"], "charge_on_the_first_reactants_atoms_e": 0.06, "structure_Å": "Ta 0.00 0.00 0.00; C 1.83 -2.47 0.55; H 2.14 -3.31 -0.09; H 1.17 -2.85 1.35; H 2.73 -2.04 1.02; O 1.16 -1.50 -0.21; C 2.97 0.83 -0.26; H 3.59 0.53 0.60; H 3.41 1.74 -0.71; H 2.99 0.02 -1.00; O 1.65 1.12 0.16; C -0.77 -1.08 -2.74; H -0.67 -0.61 -3.73; H -1.75 -1.59 -2.69; H 0.03 -1.82 -2.61; O -0.71 -0.08 -1.74; C -1.89 -0.75 2.30; H -2.72 -1.48 2.29; H -1.36 -0.84 3.26; H -2.30 0.27 2.21; O -1.01 -1.03 1.24; C -0.74 2.85 1.20; H 0.29 3.23 1.07; H -1.44 3.55 0.73; H -0.95 2.78 2.28; O -0.86 1.59 0.59; I 1.66 0.68 3.38; H 1.71 1.13 1.76"}], "lowest_complexes_found": [{"what": "the products' complex", "enthalpy_over_the_free_reactants_at_298_K_kJ_mol": {"ωB97M-V": -95.0, "PW6B95-D3(BJ)": -95.4, "PBE0-D3(BJ)": -98.2, "r²SCAN-D4": -90.7, "range": "7.5 kJ/mol, 8% of their mean size", "signs": "agree"}, "entropy_at_298_K_J_mol_K": -153.6, "parting": ["Ta–O 2.33 Å, order 0.33", "H–I 2.66 Å, order 0.06"], "forming": ["Ta–I 2.84 Å, order 0.77", "H–O 0.97 Å, order 0.91"], "charge_on_the_first_reactants_atoms_e": 0.11}]}], "rates": {"°C": [100, 200, 300, 400], "log10_rate_constant_cm3_per_molecule_and_s": {"ωB97M-V": [-12.3, -12.7, -12.9, -13.1], "PW6B95-D3(BJ)": [-11.9, -12.4, -12.7, -12.9], "PBE0-D3(BJ)": [-11.2, -11.8, -12.2, -12.5], "r²SCAN-D4": [-11.0, -11.6, -12.0, -12.3], "range": [1.3, 1.1, 0.9, 0.8]}, "ωB97M-V_log10_chance_per_collision": [-2.6, -3.1, -3.4, -3.6], "ωB97M-V_limited_at_300_°C_by": "a saddle", "ωB97M-V_tunnelling_factor_at_the_highest_saddle": [1.0, 1.0, 1.0, 1.0]}, "doubts": ["Some of these results are doubtful; see the notes after them."], "notes_on_the_results": {"doubts": ["DFT didn't confirm the potential's lowest saddle for a stage of the singlet path, so the one given is from its next, which was up to 39 kJ/mol higher.", "Its highest saddle lies below the free reactants in electronic energy, where transition-state theory overstates the rate. No barrier was sought on the way into the complex before it."]}, "run_times": ["search over shapes, conformers and spins, with the learned potential OrbMol-v2 (26 atoms): 218 s on 16 vCPUs (AMD EPYC).", "ωB97X-D3(BJ) relaxations and vibrations, and single points in four functionals, in PySCF, 2 runs (22 to 26 atoms): 2,160 to 2,731 s each on 16 vCPUs (AMD EPYC).", "search over shapes, conformers and spins, with the learned potential OrbMol-v2, 3 runs (2 to 22 atoms): 7 to 113 s each on 4 vCPUs (AMD EPYC, Intel Xeon).", "ωB97X-D3(BJ) relaxations and vibrations, and single points in four functionals, in PySCF, 2 runs (2 to 6 atoms): 11 to 31 s each on 4 vCPUs (AMD EPYC).", "search for a reaction's path, with the learned potential OrbMol-v2, 2 runs (28 atoms): 1,811 to 2,310 s each on 16 vCPUs (AMD EPYC).", "ωB97X-D3(BJ) saddle search and vibrations, and single points in four functionals, in PySCF (28 atoms): 10,111 s on 16 vCPUs (AMD EPYC).", "ωB97X-D3(BJ) relaxation of a complex, its vibrations, and single points in four functionals, in PySCF (28 atoms): 4,160 s on 16 vCPUs (AMD EPYC)."]}